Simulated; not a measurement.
{"title": "Diffusion of Al through Ta₄N₅, as an interstitial", "series": ["Al in conducting nitrides, between the sites", "Guests in Ta₄N₅, between the sites"], "method": "Plane-wave PAW DFT in our DFT code, in a neutral periodic cell of the ideal crystal, of fixed size, at 0 K, with no zero-point energy or spin–orbit coupling. The learned potentials PET-MAD-S 1.6 and PET-OMat-S 1.0 proposed starting structures, and give none of the values. r²SCAN relaxed them with quicker settings: a 2×2×2 k-mesh, a smearing of 0.2 eV, coarser grids, larger cores for a host's late metals, and plane waves that fade out around 390 eV. r²SCAN's energies are single points at those structures, on a 5×5×5 mesh (interpolated from a coarser one) with that cutoff at 510 eV and a search for lower electronic and magnetic states, and are extrapolated from a smearing of 0.1 eV to none. PBEsol, RPBE and optB86b-vdW gave single points on the coarse mesh, with spin only where r²SCAN has moments and with those structures stretched to each one's own lattice, and take r²SCAN's correction for the mesh. HSE06 did likewise at r²SCAN's lattice, for r²SCAN's lowest form and highest saddle alone, though a hybrid on so coarse a mesh is unreliable in a conductor. Tantalum has 13 valence electrons.", "search": "As the barrier was high, each potential led a search of its own. In the one that is kept, the potential found 22 forms and tried 94 paths between them. Over both, r²SCAN made 44 relaxations, screened the saddles that could matter by single points, and made 22 climbing-image elastic bands, from bent starts. No saddle's vibrations were calculated. The search lets the guest push out a host atom that stays near, but adds no other defect to the ideal crystal. This is diffusion through the perfect lattice, while in a real film grain boundaries are often much faster.", "definitions": "The migration barrier is the highest saddle of the lowest path found on which the guest can travel without end, over the defect's lowest form. The highest saddle over the guest's own element is the solution energy plus the barrier. The guest comes from face-centred cubic Al. A relaxation volume is by how much the defect would swell the crystal at a fixed shape (which the bulk modulus also assumes), and directions are on the conventional cell's three axes.", "known_errors": "Interstitials' barriers in compounds haven't been checked against measurements. In tests, a final mesh 1.6 times as dense moved 9 barriers by 0.01 eV on average (0.4% of their size, and 0.03 eV at most), and 21 vacancies' formation energies by 0.03 eV on average (1.4% of their size, and 0.13 eV at most). Cells of twice the size moved 14 barriers by 0.09 eV on average (3.0% of their size, and 0.39 eV at most), and 12 vacancies' formation energies by 0.07 eV on average (2.3% of their size, and 0.29 eV at most). VASP in our DFT code's place moved 7 barriers by 0.01 eV on average (0.3% of their size, and 0.02 eV at most), and 4 vacancies' formation energies by 0.01 eV on average (0.3% of their size, and 0.02 eV at most). The search can miss a lower path or form. Of 53 routes that a test searched again, twice as hard and with other potentials, 4 ended with a saddle or a resting form over 0.1 eV lower, and 2 with one that much higher, by up to 23% of the barrier. ", "host": {"name": "Ta₄N₅", "structure": "rock salt with ordered vacancies on a fifth of the metal sites", "space_group": "I4/m (87)", "r²SCAN lattice constants, Å": [6.864, 6.864, 4.267], "r²SCAN bulk modulus, GPa": 311, "supercell": "135 sites, at least 12.6 Å from their images", "formation energy, eV per atom": {"r²SCAN": -1.26, "PBEsol": -1.26, "RPBE": -0.89, "optB86b-vdW": -1.26}, "r²SCAN mean Bader charges, e": {"Ta": 2.19, "N": -1.75}, "r²SCAN chemical potentials, in eV from the pure elements'": {"Ta-rich": {"Ta": 0.0, "N": -2.27}, "N-rich (where Ta vacancies cost nothing)": {"Ta": -1.96, "N": -0.7}}}, "values": {"migration barrier, eV": {"r²SCAN": 4.65, "PBEsol": 5.14, "RPBE": 4.51, "optB86b-vdW": 4.89, "HSE06": 4.86}, "solution energy, eV": {"r²SCAN": 0.43, "PBEsol": 0.24, "RPBE": 0.8, "optB86b-vdW": 0.25}, "highest saddle over the guest's own element, eV": {"r²SCAN": 5.08, "PBEsol": 5.37, "RPBE": 5.31, "optB86b-vdW": 5.13}, "directions": "That barrier is for travel along [0 0 1] or any equivalent.", "migration barrier in all three dimensions (an upper bound), eV": {"r²SCAN": 5.1, "PBEsol": 5.33, "RPBE": 4.83, "optB86b-vdW": 5.11}, "agreement": "r²SCAN, PBEsol, RPBE and optB86b-vdW put the migration barrier from 4.51 to 5.14 eV, a spread of 14% of r²SCAN's value."}, "rates": {"about": "Each is log₁₀ of a rate in s⁻¹, as ν exp(−E/kT) with that functional's energy. ν is 3.9 THz, the frequency in a sine-shaped well of the limiting hop's r²SCAN height, length and mass. That leaves out the entropy and the number of equivalent hops, which can add two or more decades, and an error of 0.1 eV is 0.75 decades at 400 °C.", "one interstitial's passages over the highest saddle": {"100 °C": {"r²SCAN": -50.2, "PBEsol": -56.8, "RPBE": -48.3, "optB86b-vdW": -53.4}, "400 °C": {"r²SCAN": -22.2, "PBEsol": -25.9, "RPBE": -21.2, "optB86b-vdW": -24.0}, "800 °C": {"r²SCAN": -9.2, "PBEsol": -11.5, "RPBE": -8.6, "optB86b-vdW": -10.4}}}, "the lowest form, in r²SCAN": {"form": "The guest lies off the sites, 2.13 Å from the nearest.", "guest's nearest atoms' distances, Å": {"N": [2.03, 2.03, 2.03, 2.03, 2.03, 2.03]}, "guest's Bader charge, e": 2.53, "guest's Bader volume, Å³": 3.3, "guest's moment, μB": 0.0, "relaxation volume, Å³": 3.8, "atoms around the guest (x y z from it, Å)": "N -0.58 -1.94 0.00; N -1.94 0.58 0.00; N 1.94 -0.58 0.00; N 0.58 1.94 0.00; N 0.00 0.00 -2.03; N 0.00 0.00 2.03; Ta 1.98 -0.77 2.21; Ta -1.98 0.77 -2.21; Ta -0.77 -1.99 -2.21; Ta 0.77 1.98 2.21; Ta 0.77 1.98 -2.21; Ta -0.77 -1.98 2.21; Ta 1.98 -0.77 -2.21; Ta -1.99 0.77 2.21; Ta -1.54 2.77 0.00; Ta 2.77 1.54 0.00; Ta -2.77 -1.54 0.00; Ta 1.54 -2.77 0.00"}, "the highest saddle, in r²SCAN": {"on a hop in which": "an atom of Ta moves 2.84 Å", "that atom's nearest atoms' distances, Å": {"N": [1.94, 1.97, 2.08, 2.12]}, "guest's nearest atoms' distances, Å": {"N": [1.88, 1.98, 2.03, 2.05, 2.06, 2.16]}, "guest's Bader charge, e": 2.54, "guest's Bader volume, Å³": 3.3, "guest's moment, μB": 0.0, "relaxation volume, Å³": 12.5, "atoms around the guest (x y z from it, Å)": "N 0.21 0.26 1.85; N 0.01 0.04 -1.98; N -0.62 -1.93 -0.02; N 1.98 -0.53 -0.01; N -1.95 0.65 0.00; N 0.58 2.08 -0.04; Ta -0.80 -1.95 -2.17; Ta -2.00 0.82 -2.13; Ta 1.47 -2.69 0.10; Ta 2.01 -0.74 -2.21; Ta 0.76 2.04 -2.21; Ta 2.09 -0.82 2.17; Ta -2.77 -1.47 0.10; Ta 2.75 1.62 0.04; Ta 0.87 2.21 2.16; Ta -2.25 1.07 2.06; Ta -1.55 2.84 -0.01; Ta -0.73 -0.76 3.21"}, "path": {"about": "Energies here are r²SCAN's with the quicker settings, over form A, which is the lowest with the final ones. These hops can be repeated without end, and each round advances the guest by 4.27 Å along [0 0 1] on average.", "forms": {"A": {"energy, eV": 0.0, "form": "The guest lies off the sites, 2.13 Å from the nearest."}, "B": {"energy, eV": 1.15, "form": "The guest lies off the sites, 2.05 Å from the nearest. Empty or shared site: Ta (2.9 Å from the guest). An atom of Ta (4.1 Å from the guest) lies off the sites, 2.16 Å from an atom of N."}, "C": {"energy, eV": 0.5, "form": "The guest is on a site of Ta, 0.15 Å from its centre. An atom of Ta (3.2 Å from the guest) lies off the sites, 2.18 Å from an atom of N."}, "D": {"energy, eV": 1.44, "form": "The guest lies off the sites, 2.12 Å from the nearest. Empty or shared site: Ta (3.0 Å from the guest). An atom of Ta (5.1 Å from the guest) lies off the sites, 2.07 Å from an atom of N."}, "E": {"energy, eV": 3.5, "form": "The guest lies off the sites, 2.13 Å from the nearest. Empty or shared sites: Ta (3.1 Å from the guest), Ta (4.4 Å from the guest). An atom of Ta (3.6 Å from the guest) lies off the sites, 1.92 Å from an atom of N. An atom of Ta (5.2 Å from the guest) lies off the sites, 2.11 Å from an atom of N."}, "F": {"energy, eV": 1.73, "form": "The guest lies off the sites, 2.13 Å from the nearest. Empty or shared sites: Ta (3.1 Å from the guest), Ta (4.4 Å from the guest). An atom of Ta (5.0 Å from the guest) lies off the sites, 2.02 Å from an atom of N. An atom of Ta (5.0 Å from the guest) lies off the sites, 2.02 Å from an atom of N."}}, "hops": [{"from": "A", "to": "B", "in which": "an atom of Ta moves 2.84 Å", "top, eV": 4.62}, {"from": "B", "to": "C", "in which": "the guest moves 2.91 Å", "top, eV": 2.78}, {"from": "C", "to": "D", "in which": "the guest moves 2.92 Å", "top, eV": 3.32}, {"from": "D", "to": "E", "in which": "an atom of Ta moves 1.57 Å", "top, eV": 3.71}, {"from": "E", "to": "F", "in which": "an atom of Ta moves 1.76 Å", "top, eV": 4.3}, {"from": "F", "to": "E", "in which": "an atom of Ta moves 1.76 Å", "top, eV": 4.3}, {"from": "E", "to": "D", "in which": "an atom of Ta moves 1.57 Å", "top, eV": 3.71}, {"from": "D", "to": "C", "in which": "the guest moves 2.92 Å", "top, eV": 3.32}, {"from": "C", "to": "B", "in which": "the guest moves 2.91 Å", "top, eV": 2.78}, {"from": "B", "to": "A", "in which": "an atom of Ta moves 2.84 Å", "top, eV": 4.62}]}, "run_times": ["r²SCAN relaxation of the perfect supercell, in our DFT code (135 atoms): 188 s on 16 vCPUs (AMD EPYC).", "r²SCAN single points at the full cutoff, on the fine mesh with a search for lower electronic states, and on the coarse mesh, in our DFT code, 4 runs (135 to 136 atoms): 647 to 1,939 s each on 16 vCPUs (AMD EPYC, Intel Xeon).", "single points in PBEsol, RPBE, optB86b-vdW, in our DFT code, 2 runs (135 to 136 atoms): 196 to 1,300 s each on 8 vCPUs (AMD EPYC).", "relaxations of a reference crystal or molecule in each functional, in our DFT code, 8 runs (1 to 9 atoms): 4 to 170 s each on 8 vCPUs (AMD EPYC).", "a search for forms and paths with the learned potential PET-MAD-S 1.6, which only proposes structures (136 atoms): 2,205 s on 8 vCPUs (AMD EPYC).", "a stretch of the search for the lowest path, which is many r²SCAN relaxations and elastic bands, in our DFT code, 8 runs (136 atoms): 1,755 to 3,231 s each on 16 vCPUs (AMD EPYC, Intel Xeon).", "a search for forms and paths with the learned potential PET-OMat-S 1.0, which only proposes structures (136 atoms): 2,397 s on 8 vCPUs (AMD EPYC).", "single points in HSE06, in our DFT code (136 atoms): 62 s on one H200."]}